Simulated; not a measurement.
{"formula": "Y2AsTe", "space_group": "P6_3/mmc", "property": "orbital make-up of the electronic states", "method": {"name": "r²SCAN+rVV10, with Löwdin's projections of the states", "program": "our DFT code", "known_error": "In our tests on 61 crystals, our DFT code and VASP agreed within 0.05 eV on a centre and 1 point on a share nine times in ten, but another choice of orbitals often changes a share by 10 to 60% of itself, and typically moves a centre by 0.1 eV, or by 0.3 for an early metal's d and 0.7 for a metal's p."}, "notes": ["Our DFT code projects the states on free atoms' orbitals, made orthogonal by Löwdin's method, and our own script averages over energy, so counts and shares are approximate.", "A shell's centre is the mean energy of the middle 80% of its filled states, over all its element's atoms, and its marks are the means around their 10% and 90% points. Its count includes its share of the bonds, so a formally empty shell has one too.", "Energies are from the Fermi level, and states are counted down to −17 eV. A shell may have gaps between its marks, so its centre is a mean and needn't be a level. Weight in a distant band can pull a mark far out, and the centre too.", "Densities of states are of both spins, and are converged to about 5%, except beside narrow peaks and in dips. Those at the Fermi level are averaged over about 0.1 eV, so beside a steep edge they take in its tail.", "The rest of the states lies in shells that aren't named, such as most elements' outer s, or in no orbital, as between the atoms. Most metals' empty p shells aren't projected on, so their neighbours' counts and shares take in part of that weight.", "The d shell of Y is wide enough to take in part of the neighbours' states, so its weight in the filled states and at the Fermi level can be too high.", "These states are calculated without spin–orbit coupling, which would split Te 5p."], "caution": "The crystal's structure or ground state is in some doubt; see the notes after the results.", "values": {"filled_shells": {"Y 4d": {"electrons_per_atom": 2.1, "centre_eV": null, "lower_mark_eV": null, "upper_mark_eV": -0.3}, "As 4s": {"electrons_per_atom": 1.5, "centre_eV": -11.35, "lower_mark_eV": -11.6, "upper_mark_eV": -11.1}, "As 4p": {"electrons_per_atom": 3.9, "centre_eV": -3.27, "lower_mark_eV": -4.7, "upper_mark_eV": -2.5}, "Te 5s": {"electrons_per_atom": 1.6, "centre_eV": -12.28, "lower_mark_eV": -12.7, "upper_mark_eV": -11.7}, "Te 5p": {"electrons_per_atom": 4.6, "centre_eV": -3.9, "lower_mark_eV": -5.2, "upper_mark_eV": -2.6}}, "states_at_the_fermi_level_per_eV_per_atom": 0.44, "mean_states_per_eV_per_atom_in_ranges_from_the_fermi_level": {"−1.5 to 0 eV": 0.17, "−0.3 to 0 eV": 0.38, "0 to 0.3 eV": 0.51, "0 to 1.5 eV": 0.45}, "shares_at_the_fermi_level_percent": {"Y 4d": 88, "Te 5p": 3, "As 4p": 3, "the rest": 5}, "states_at_the_fermi_level_per_eV_per_atom_of_its_element": {"Y 4d": 0.78, "As 4s": 0.002, "As 4p": 0.054, "Te 5s": 0.004, "Te 5p": 0.06}}, "structure": {"cell": {"a": 4.166, "c": 14.221}, "sites": [["Y", "4f", "1/3", "2/3", 0.6081], ["As", "2a", 0, 0, 0], ["Te", "2c", "1/3", "2/3", 0.25]], "relaxed_in": "r²SCAN+rVV10", "starting_structure": "a guess, made by putting other elements into another crystal's structure, and relaxing or resizing it with learned potentials"}, "ground_state": {"method": "r²SCAN+rVV10", "program": "our DFT code", "energy_above_hull_meV_per_atom": 0, "magnetic_order": "none"}, "notes_on_the_results": {"notes": ["Part of Y 4d lies far down, among the s bands, which pull its lower mark down to −9.1 eV, and can pull its centre too, which comes out at −3.28 eV, so neither is given as a value.", "Within 1.5 eV of the Fermi level the density of states, per eV and atom and averaged over about 0.1 eV, is highest (0.68) at the upper end of that range. Unaveraged, it is under 0.002, as in a gap or a very light band, from about −1.34 to −1.14 eV.", "The remaining notes are on the crystal's structure and ground state.", "Learned potentials relaxed some other structures of this formula and put them higher, and DFT didn't calculate them, so one may still be lower."]}, "run_times": {"this_property": ["Our DFT code, r²SCAN+rVV10 single point with density of states (8 atoms, 300 k-points, 1,620-point k-mesh for the density of states): 15 s on 16 vCPUs (AMD EPYC)."]}}